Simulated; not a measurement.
{"formula": "Sc5Ti5Sn6", "space_group": "Amm2", "property": "plasma frequency and Fermi velocity", "method": {"name": "r²SCAN", "program": "The DFT code and BoltzTraP2 26.3.1", "known_error": "In our tests on 28 metals, its plasma frequencies missed the measured ones by 13% in the median and were mostly too high, most of all in the magnets Fe and FeSn, at 1.7 and 2.6 times the measured."}, "notes": ["BoltzTraP2 interpolated the bands from 715 irreducible k-points. The sums over the Fermi surface are at 300 K, without spin–orbit coupling. The plasma frequency is Drude's, unscreened. All electrons are taken to have one mean free path λ, which isn't calculated. Correlations that make electrons heavier are left out.", "These are the figures of the magnetic order that is given, and can change much with that order.", "The remaining notes are on the crystal's structure and ground state.", "r²SCAN can give a metal moments that are too large, or that the real one lacks, and can choose the wrong order."], "values": {"plasma_frequency_eV": 1.58, "rms_fermi_velocity_1e5_m_per_s": 2.03, "resistivity_times_mean_free_path_1e-16_ohm_m2": 42.4, "lowest_plasma_frequency_eV": 1.31, "highest_plasma_frequency_eV": 1.84, "resistivity_times_mean_free_path_along_best_axis_1e-16_ohm_m2": 34.5, "resistivity_times_mean_free_path_along_worst_axis_1e-16_ohm_m2": 52.8, "spin_polarisation_of_current_percent": -7}, "structure": {"cell": {"a": 5.703, "b": 14.241, "c": 8.309}, "sites": [["Sc", "2a", 0, 0, 0], ["Sc", "4d", 0, 0.1188, 0.3645], ["Sc", "4e", 0.5, 0.1198, 0.1268], ["Ti", "2b", 0.5, 0, 0.4928], ["Ti", "8f", 0.2512, 0.1672, 0.7455], ["Sn", "2a", 0, 0, 0.6412], ["Sn", "2b", 0.5, 0, 0.8457], ["Sn", "4d", 0, 0.1992, 0.0463], ["Sn", "4e", 0.5, 0.1952, 0.4455]], "relaxed_in": "r²SCAN", "starting_structure": "a guess, made by putting other elements into another crystal's structure, and relaxing or resizing it with learned potentials"}, "ground_state": {"method": "r²SCAN", "program": "dft", "energy_above_hull_meV_per_atom": 6, "magnetic_order": "ferromagnetic"}, "notes_on_the_results": {"notes": ["The plasma frequency is 1.84 eV along b, 1.54 along c and 1.31 along a, with a root mean square of 1.58.", "The resistivity times λ is 34.5 × 10⁻¹⁶ Ω m² along b, 43.6 along c and 52.8 along a, with a harmonic mean of 42.4.", "The mean plasma frequency is 1.08 eV for the majority spin and 1.16 eV for the minority spin, which add in squares. In these sums the two spins have 0.20 and 0.30 states per eV and atom, with root-mean-square velocities of 2.19 and 1.91 × 10⁵ m/s. With one relaxation time, the current's spin polarisation is 7%, in favour of the minority spin."]}, "run_times": {"this_property": ["r²SCAN single point with band energies, 8 runs (16 atoms, 288 k-points, spin-polarised): from 83 s (bands at 112 k-points) to 2.9 min (bands at 320 k-points) on 16 vCPUs (AMD EPYC), summing to 17 min.", "BoltzTraP2, band interpolation and Boltzmann transport, 4 runs (16 atoms): from 4 s (19 bands, 52 irreducible k-points) to 9 s (20 bands, 715 irreducible k-points) on 4 vCPUs (AMD EPYC), summing to 22 s.", "Together these used 4.5 vCPU-hours."]}}